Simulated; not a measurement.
{"material": "Pnma Cr₃C₂(001) on C2/c Li₃TaO₄(001)", "family": "metals on semiconductors and insulators", "design": {"substrate": "Li3TaO4", "film": "Cr3C2", "fit": 1}, "method": "One abrupt interface between two stoichiometric slabs in vacuum, at 0 K, with the film strained to the substrate. Indices are on the axes of each space group's standard setting. Each crystal was relaxed beforehand in r²SCAN+rVV10 in VASP. The learned potential PET-MAD ranked its faces and endings, and with D3 chose the arrangement, and but for magnetic metals and some other magnets set the film's thinning and inner displacements and each slab's far face, which DFT holds as they are. r²SCAN+rVV10 in our DFT code (PAW, 480 eV, dipole correction) relaxed up to 6 Å on each side of the interface, and the same atoms of each slab alone, for up to three pairs of endings. The values are those of the pair with the highest work of separation less the cost of its two cuts, which is the potential's less what the bare slabs gain in DFT. Band edges are those of the unstrained bulk crystals in HSE06, plus any spin–orbit shift from r²SCAN in VASP, lined up by the atoms' potentials in each slab's middle, and followed to the interface along any field there.", "check_against_measurements": {"summary": "The barriers were compared with published measurements on 249 pairs, whatever face was measured and with a pair's two barriers related by its measured gap, and were 0.45 eV off for electrons and 0.53 for holes (root mean square), with the largest misses on wide gaps. Their differences between two substrates under one metal beat predicting none, though for electrons only narrowly without the gaps of over 5 eV, but those between two metals on one substrate didn't: they were 0.44 eV off against 0.38, though 70% of those measured at 0.2 eV or more had the right sign. The works were compared with those of 62 pairs, mostly from liquid drops on ceramics or glass and then raised by 28% (the median by which the solid metals' calculated surface energies exceed their liquids' measured surface tensions), and were 0.76 J/m² too high on average, most of all on nitrides, SiC and diamond, and their differences were worse than predicting none (1.04 against 0.54 J/m²). The dipole is unchecked. Where two metals' barriers were calculated to differ by 0.65 eV or more, the measured difference was typically a third of that, so a ranking of metals is the calculation's, and may not hold in real contacts. The 25 electron barriers that were calculated at 0.6 eV or less, with 1.5 eV or more for holes, were 0.5 eV too low on average. About a fifth of the library was added after this comparison: most of its magnets, ordered alloys and semimetals, every crystal of over 24 atoms, and those with Pr, Nd or a noble gas. Eleven electron barriers with those metals, seven of them Cr's, were then 0.77 eV off, or 0.43 without Cr on BN, which was 2.2 eV too low. Three more were stopped unfinished.", "properties": {"electron barrier": {"bar": "missed, with an error in a change of substrate of 0.63 eV, against a bar of 0.40 and 1.31 for predicting no change", "least_change_taken_as_resolved": "0.65 eV"}, "hole barrier": {"bar": "missed, with an error in a change of substrate of 0.80 eV, against a bar of 0.40 and 1.71 for predicting no change", "least_change_taken_as_resolved": "0.8 eV"}}, "failed": {"a barrier's change between two metals on one substrate": "an error of 0.44 eV, against a bar of 0.40 and 0.38 for predicting no change", "work of separation": "an error in a change of 1.04 J/m², against a bar of 0.45 and 0.54 for predicting no change"}}, "known_limit": "Against measurements of liquid metals on crystals with a gap, this method's works of separation did worse than predicting no change. They are those of ideal, clean faces, and can be many times the measured ones, above all on diamond, SiC and nitrides.", "warnings": ["Cr₃C₂ is taken to have no magnetic order, and so has no spin here, whether or not r²SCAN would give it a moment.", "Only those faces of Li₃TaO₄ that have small cells were tried, so it may have one of lower energy.", "Nothing tests how far the two crystals would react in time, or whether this interface could be grown. Other faces, endings or oxygen contents can give very different values."], "caution": "Some of these results are doubtful; see the notes after them.", "substrate": {"formula": "Li3TaO4", "space_group": "C2/c", "lattice_lengths_A": [8.431, 8.459, 9.246], "face": "(001)", "cells_in_the_ending": 1, "outer_planes_before_relaxing": "Li₃TaO₄, Li₃TaO₄ at 2.1 Å", "on_the_relaxed_bare_face": "each element's outermost atom lies at a depth of 0.0 Å for O, 0.2 Å for Li and 0.5 Å for Ta", "hse06_gap_eV": 6.16, "r2scan_rvv10_gap_without_spin_orbit_coupling_eV": 5.12, "spin_orbit_coupling_included": true, "bare_ionisation_energy_eV": 7.66, "bare_electron_affinity_eV": 1.51}, "film": {"formula": "Cr3C2", "space_group": "Pnma", "lattice_lengths_A": [5.432, 2.79, 11.383], "face": "(001)", "cells_in_the_ending": 1, "outer_planes_before_relaxing": "Cr, CrC at 0.4 Å, CrC at 1.8 Å, Cr at 2.2 Å", "on_the_relaxed_bare_face": "each element's outermost atom lies at a depth of 0.0 Å for Cr and 0.4 Å for C", "note": "The lattice lengths are the unstrained crystal's, and the bare levels the strained film's.", "bare_work_function_eV": 4.96}, "fit": "5 cells of Cr₃C₂(001) on 2 of Li₃TaO₄(001), with [110] along [1-10], in 71.3 Å² and 260 atoms; the film is strained by −1.8% and −4.2% in the plane and +2.8% along its normal", "values": {"electron_barrier_eV": 1.57, "hole_barrier_eV": 4.59, "work_of_separation_J_per_m2": 1.57, "shortest_distance_across_A": 2.02, "interface_dipole_eV": 1.89}, "standard_errors": {}, "definitions": {"electron_barrier_eV": "The substrate's conduction edge less the Fermi level.", "hole_barrier_eV": "The Fermi level less the substrate's valence edge.", "work_of_separation_J_per_m2": "The energy to part the interface into two relaxed slabs, with the film still strained.", "shortest_distance_across_A": "The shortest distance between an atom of the substrate and one of the film.", "interface_dipole_eV": "How far joining raises the film's levels against the substrate's, from where a common vacuum level puts them."}, "search": ["the learned potential PET-MAD, with D3's dispersion, relaxed 64 placings of 4 pairs of endings, and has a work of separation of 1.70 J/m² for this one", "Li₃TaO₄ ends, before relaxing and in one cell of its face, in Li₃TaO₄, Li₃TaO₄ at 2.1 Å", "Cr₃C₂ ends, before relaxing and in one cell of its face, in Cr, CrC at 0.4 Å, CrC at 1.8 Å, Cr at 2.2 Å"], "other_endings": ["in the same DFT with Li₃TaO₄ ending in Li₃TaO₄, Li₃TaO₄ at 2.2 Å, which ranks 0.06 J/m² behind: electron barrier 1.64 eV, hole barrier 4.51 eV, dipole +1.82 eV and work of separation 1.51 J/m², with a bare ionisation energy of 7.66 eV for Li₃TaO₄ and Cr–O nearest across (its joined cell's furthest atom, of O, moved 0.77 Å; less sure, for the start of a reaction or of mixing)", "in the same DFT with Cr₃C₂ ending in CrC, CrC at 0.9 Å, Cr at 2.3 Å, CrC at 2.7 Å, which ranks 0.56 J/m² behind: electron barrier 2.00 eV, hole barrier 4.16 eV, dipole +0.94 eV and work of separation 1.00 J/m², with a bare work function of 4.45 eV for Cr₃C₂ and Cr–O nearest across (its joined cell's furthest atom, of O, moved 1.09 Å; less sure, for the start of a reaction or of mixing)"], "bonding": "shortest distance across 2.02 Å (Cr–O, the film's atom first); contacts within 1.17 times their covalent radii and 0.7 Å of both atoms' shortest: Cr–O 14.0 per nm² at 2.02–2.23 Å, C–Ta 1.4 per nm² at 2.22 Å, Cr–Ta 5.6 per nm² at 2.54–2.69 Å, Cr–Li 9.8 per nm² at 2.63–2.89 Å", "structure": {"cell_A": [[5.971, 0.0, 0.0], [-0.04, 11.943, 0.0], [0.0, 0.0, 44.8]], "symbols": "O Li O Ta Li O O Li Li O O Li Ta O Li O O Li O Ta Li O O Li Li O O Li Ta O Li O O Li O Ta Li O O Li Li O O Li Ta O Li O O Li O Ta Li O O Li Li O O Li Ta O Li O O Li O Ta Li O O Li Li O O Li Ta O Li O O Li O Ta Li O O Li Li O O Li Ta O Li O O Li O Ta Li O O Li Li O O Li Ta O Li O O Li O Ta Li O O Li Li O O Li Ta O Li O O Li O Ta Li O O Li Li O O Li Ta O Li O O Li O Ta Li O O Li Li O O Li Ta O Li O C Cr Cr C Cr Cr C C Cr Cr C Cr Cr C Cr Cr C C Cr Cr C Cr Cr C Cr Cr C C Cr Cr C Cr Cr C Cr Cr C C Cr Cr C Cr Cr C Cr Cr C C Cr Cr C Cr Cr C Cr Cr C C Cr Cr C Cr Cr C Cr Cr C C Cr Cr C Cr Cr C Cr Cr C C Cr Cr C Cr Cr C Cr Cr C C Cr Cr C Cr Cr C Cr Cr C C Cr Cr", "substrate_atoms": 160, "positions_from_the_learned_potential_A": [[0.97, 1.98, 6.91], [5.23, 0.83, 7.04], [3.63, 5.46, 6.84], [2.15, 0.55, 7.33], [5.08, 4.14, 7.14], [0.8, 5.2, 7.28], [3.64, 2.21, 7.35], [2.08, 3.59, 7.13], [0.75, 2.28, 9.16], [2.33, 0.77, 9.22], [5.16, 3.73, 9.21], [0.45, 5.23, 9.29], [3.95, 2.31, 9.25], [5.18, 0.87, 9.33], [3.83, 5.28, 9.46], [2.32, 3.64, 9.38], [3.62, 2.33, 11.24], [2.15, 0.76, 11.28], [0.79, 5.15, 11.29], [2.03, 3.72, 11.34], [5.47, 0.77, 11.34], [0.8, 2.31, 11.41], [3.64, 5.14, 11.45], [5.2, 3.74, 11.45], [3.72, 2.26, 13.3], [2.32, 3.82, 13.31], [5.16, 0.69, 13.35], [0.75, 1.99, 13.4], [3.72, 5.43, 13.41], [2.31, 0.7, 13.45], [0.73, 5.32, 13.49], [5.14, 3.84, 13.5], [3.8, 5.13, 15.37], [2.24, 3.65, 15.38], [0.67, 2.3, 15.41], [5.22, 3.53, 15.46], [2.23, 1.01, 15.46], [3.79, 2.3, 15.51], [0.64, 5.15, 15.56], [5.23, 0.73, 15.56], [3.73, 5.22, 17.42], [5.3, 3.83, 17.42], [2.18, 0.68, 17.46], [3.47, 2.25, 17.51], [0.94, 5.23, 17.52], [2.18, 3.81, 17.57], [0.83, 2.24, 17.6], [5.33, 0.67, 17.61], [0.63, 5.31, 19.48], [5.13, 3.74, 19.49], [3.78, 2.17, 19.52], [5.02, 0.75, 19.57], [2.48, 3.73, 19.58], [3.77, 5.29, 19.63], [0.66, 2.15, 19.67], [2.22, 0.76, 19.67], [0.7, 5.23, 21.52], [5.32, 0.84, 21.55], [2.16, 3.67, 21.6], [3.69, 4.98, 21.61], [0.73, 2.44, 21.61], [5.28, 3.67, 21.71], [3.71, 2.33, 21.66], [2.16, 0.85, 21.75], [0.81, 2.13, 23.6], [5.23, 0.75, 23.57], [3.61, 5.27, 23.67], [2.27, 0.59, 23.69], [5.06, 3.89, 23.69], [0.75, 5.31, 23.76], [3.64, 2.15, 23.91], [2.26, 3.66, 23.74], [0.58, 2.31, 25.5], [2.43, 0.66, 25.73], [5.04, 3.72, 25.88], [0.66, 4.8, 25.62], [3.73, 2.24, 26.03], [5.3, 0.95, 25.94], [3.57, 5.04, 25.69], [2.12, 3.5, 25.84], [0.95, 7.95, 6.91], [5.21, 6.8, 7.04], [3.61, 11.44, 6.84], [2.13, 6.52, 7.33], [5.06, 10.11, 7.14], [0.78, 11.17, 7.28], [3.62, 8.18, 7.35], [2.06, 9.56, 7.13], [0.73, 8.25, 9.16], [2.31, 6.74, 9.22], [5.14, 9.7, 9.21], [0.43, 11.2, 9.29], [3.93, 8.28, 9.25], [5.16, 6.84, 9.33], [3.81, 11.26, 9.46], [2.3, 9.61, 9.38], [3.6, 8.31, 11.24], [2.13, 6.73, 11.28], [0.77, 11.12, 11.29], [2.01, 9.7, 11.34], [5.45, 6.74, 11.34], [0.78, 8.28, 11.41], [3.62, 11.11, 11.45], [5.18, 9.71, 11.45], [3.7, 8.23, 13.3], [2.3, 9.79, 13.31], [5.14, 6.66, 13.35], [0.73, 7.96, 13.4], [3.7, 11.4, 13.41], [2.29, 6.67, 13.45], [0.71, 11.29, 13.49], [5.12, 9.81, 13.5], [3.78, 11.1, 15.37], [2.22, 9.62, 15.38], [0.65, 8.27, 15.41], [5.2, 9.5, 15.46], [2.21, 6.98, 15.46], [3.77, 8.27, 15.51], [0.62, 11.12, 15.56], [5.21, 6.71, 15.56], [3.71, 11.19, 17.42], [5.28, 9.8, 17.42], [2.16, 6.66, 17.46], [3.45, 8.22, 17.51], [0.92, 11.2, 17.52], [2.16, 9.78, 17.57], [0.81, 8.21, 17.6], [5.31, 6.64, 17.61], [0.61, 11.28, 19.48], [5.11, 9.71, 19.49], [3.76, 8.14, 19.52], [5.0, 6.72, 19.57], [2.46, 9.7, 19.58], [3.75, 11.26, 19.63], [0.64, 8.12, 19.67], [2.2, 6.73, 19.67], [0.7, 11.22, 21.52], [5.3, 6.81, 21.55], [2.16, 9.64, 21.59], [3.74, 10.96, 21.62], [0.72, 8.42, 21.61], [5.28, 9.65, 21.7], [3.71, 8.3, 21.65], [2.15, 6.83, 21.72], [0.81, 8.14, 23.6], [5.16, 6.61, 23.46], [3.65, 11.28, 23.59], [2.18, 6.54, 23.67], [5.18, 9.88, 23.73], [0.83, 11.25, 23.83], [3.68, 8.09, 23.89], [2.27, 9.72, 23.57], [0.93, 8.05, 26.16], [2.26, 6.79, 25.61], [4.8, 9.87, 25.74], [0.4, 11.29, 25.73], [3.78, 8.19, 25.93], [4.91, 6.6, 26.56], [3.98, 11.48, 25.49], [2.32, 9.42, 26.63], [1.77, 9.32, 37.96], [1.16, 7.52, 37.82], [3.48, 8.68, 37.39], [5.39, 8.14, 37.14], [1.43, 9.15, 35.86], [0.25, 7.06, 35.57], [3.26, 8.57, 35.39], [0.12, 8.49, 34.17], [3.11, 9.99, 33.98], [1.91, 7.9, 33.59], [3.84, 8.87, 32.47], [5.8, 8.36, 32.16], [2.22, 9.56, 31.63], [1.46, 7.65, 31.32], [4.32, 9.14, 30.18], [0.73, 8.77, 29.81], [2.48, 9.7, 29.67], [1.01, 7.47, 28.31], [2.65, 8.36, 28.32], [5.09, 7.87, 28.15], [0.57, 11.71, 37.96], [5.93, 9.9, 37.82], [2.27, 11.06, 37.39], [4.19, 10.53, 37.14], [0.23, 11.54, 35.86], [5.02, 9.45, 35.57], [2.06, 10.96, 35.39], [4.89, 10.88, 34.17], [1.95, 0.43, 33.98], [0.71, 10.28, 33.59], [2.63, 11.27, 32.47], [4.6, 10.78, 32.12], [1.07, 0.01, 31.52], [0.25, 10.08, 31.29], [3.08, 11.51, 30.06], [5.52, 11.21, 29.66], [1.31, 0.13, 29.36], [5.65, 9.69, 28.45], [1.5, 10.49, 28.21], [3.97, 10.23, 27.68], [5.38, 2.15, 37.96], [4.77, 0.35, 37.82], [1.11, 1.51, 37.39], [3.03, 0.97, 37.14], [5.04, 1.98, 35.86], [3.82, 11.84, 35.57], [0.9, 1.4, 35.39], [3.73, 1.33, 34.17], [0.74, 2.82, 33.98], [5.52, 0.73, 33.59], [1.46, 1.69, 32.46], [3.44, 1.19, 32.09], [5.84, 2.37, 31.5], [5.06, 0.51, 31.21], [1.9, 1.91, 29.97], [4.34, 1.65, 29.62], [0.15, 2.52, 29.29], [4.3, 0.09, 28.4], [0.09, 1.05, 27.92], [2.53, 0.74, 27.8], [4.18, 4.54, 37.96], [3.57, 2.74, 37.82], [5.88, 3.9, 37.39], [1.82, 3.36, 37.14], [3.84, 4.37, 35.86], [2.65, 2.28, 35.57], [5.66, 3.79, 35.39], [2.53, 3.71, 34.17], [5.51, 5.21, 33.98], [4.32, 3.12, 33.59], [0.26, 4.05, 32.46], [2.24, 3.55, 32.1], [4.63, 4.74, 31.55], [3.85, 2.87, 31.18], [0.75, 4.28, 30.04], [3.15, 3.99, 29.65], [4.91, 4.87, 29.46], [3.34, 2.56, 28.17], [5.07, 3.52, 27.97], [1.57, 3.28, 27.75], [2.98, 6.93, 37.96], [2.36, 5.13, 37.82], [4.68, 6.29, 37.39], [0.62, 5.75, 37.14], [2.64, 6.76, 35.86], [1.45, 4.67, 35.57], [4.46, 6.18, 35.39], [1.33, 6.1, 34.17], [4.31, 7.6, 33.98], [3.11, 5.51, 33.59], [5.04, 6.45, 32.46], [1.05, 5.92, 32.14], [3.42, 7.15, 31.61], [2.66, 5.25, 31.24], [5.48, 6.67, 30.23], [1.94, 6.44, 29.74], [3.71, 7.31, 29.59], [1.99, 5.01, 28.43], [3.81, 5.92, 28.21], [0.21, 5.72, 28.07]], "relaxed_positions_A": [[0.97, 1.98, 6.91], [5.23, 0.83, 7.04], [3.63, 5.46, 6.84], [2.15, 0.55, 7.33], [5.08, 4.14, 7.14], [0.8, 5.2, 7.28], [3.64, 2.21, 7.35], [2.08, 3.59, 7.13], [0.75, 2.28, 9.16], [2.33, 0.77, 9.22], [5.16, 3.73, 9.21], [0.45, 5.23, 9.29], [3.95, 2.31, 9.25], [5.18, 0.87, 9.33], [3.83, 5.28, 9.46], [2.32, 3.64, 9.38], [3.62, 2.33, 11.24], [2.15, 0.76, 11.28], [0.79, 5.15, 11.29], [2.03, 3.72, 11.34], [5.47, 0.77, 11.34], [0.8, 2.31, 11.41], [3.64, 5.14, 11.45], [5.2, 3.74, 11.45], [3.72, 2.26, 13.3], [2.32, 3.82, 13.31], [5.16, 0.69, 13.35], [0.75, 1.99, 13.4], [3.72, 5.43, 13.41], [2.31, 0.7, 13.45], [0.73, 5.32, 13.49], [5.14, 3.84, 13.5], [3.8, 5.13, 15.37], [2.24, 3.65, 15.38], [0.67, 2.3, 15.41], [5.22, 3.53, 15.46], [2.23, 1.01, 15.46], [3.79, 2.3, 15.51], [0.64, 5.15, 15.56], [5.23, 0.73, 15.56], [3.73, 5.22, 17.42], [5.3, 3.83, 17.42], [2.18, 0.68, 17.46], [3.47, 2.25, 17.51], [0.94, 5.23, 17.52], [2.18, 3.81, 17.57], [0.83, 2.24, 17.6], [5.33, 0.67, 17.61], [0.63, 5.31, 19.48], [5.13, 3.74, 19.49], [3.78, 2.17, 19.52], [5.02, 0.75, 19.57], [2.48, 3.73, 19.58], [3.77, 5.29, 19.63], [0.66, 2.15, 19.67], [2.22, 0.76, 19.67], [0.7, 5.23, 21.58], [5.32, 0.83, 21.54], [2.16, 3.67, 21.59], [3.7, 4.96, 21.64], [0.74, 2.44, 21.64], [5.27, 3.66, 21.7], [3.72, 2.31, 21.73], [2.17, 0.86, 21.76], [0.81, 2.14, 23.6], [5.25, 0.75, 23.67], [3.59, 5.25, 23.7], [2.32, 0.61, 23.74], [5.03, 3.86, 23.73], [0.73, 5.32, 23.75], [3.64, 2.16, 23.88], [2.25, 3.66, 23.79], [0.55, 2.32, 25.53], [2.42, 0.65, 25.77], [5.03, 3.73, 25.91], [0.65, 4.82, 25.61], [3.73, 2.26, 26.08], [5.27, 0.93, 25.9], [3.58, 5.07, 25.72], [2.1, 3.5, 25.83], [0.95, 7.95, 6.91], [5.21, 6.8, 7.04], [3.61, 11.44, 6.84], [2.13, 6.52, 7.33], [5.06, 10.11, 7.14], [0.78, 11.17, 7.28], [3.62, 8.18, 7.35], [2.06, 9.56, 7.13], [0.73, 8.25, 9.16], [2.31, 6.74, 9.22], [5.14, 9.7, 9.21], [0.43, 11.2, 9.29], [3.93, 8.28, 9.25], [5.16, 6.84, 9.33], [3.81, 11.26, 9.46], [2.3, 9.61, 9.38], [3.6, 8.31, 11.24], [2.13, 6.73, 11.28], [0.77, 11.12, 11.29], [2.01, 9.7, 11.34], [5.45, 6.74, 11.34], [0.78, 8.28, 11.41], [3.62, 11.11, 11.45], [5.18, 9.71, 11.45], [3.7, 8.23, 13.3], [2.3, 9.79, 13.31], [5.14, 6.66, 13.35], [0.73, 7.96, 13.4], [3.7, 11.4, 13.41], [2.29, 6.67, 13.45], [0.71, 11.29, 13.49], [5.12, 9.81, 13.5], [3.78, 11.1, 15.37], [2.22, 9.62, 15.38], [0.65, 8.27, 15.41], [5.2, 9.5, 15.46], [2.21, 6.98, 15.46], [3.77, 8.27, 15.51], [0.62, 11.12, 15.56], [5.21, 6.71, 15.56], [3.71, 11.19, 17.42], [5.28, 9.8, 17.42], [2.16, 6.66, 17.46], [3.45, 8.22, 17.51], [0.92, 11.2, 17.52], [2.16, 9.78, 17.57], [0.81, 8.21, 17.6], [5.31, 6.64, 17.61], [0.61, 11.28, 19.48], [5.11, 9.71, 19.49], [3.76, 8.14, 19.52], [5.0, 6.72, 19.57], [2.46, 9.7, 19.58], [3.75, 11.26, 19.63], [0.64, 8.12, 19.67], [2.2, 6.73, 19.67], [0.72, 11.24, 21.61], [5.29, 6.81, 21.54], [2.16, 9.65, 21.58], [3.75, 10.99, 21.63], [0.72, 8.42, 21.63], [5.27, 9.65, 21.67], [3.71, 8.28, 21.72], [2.12, 6.83, 21.73], [0.79, 8.17, 23.6], [5.14, 6.62, 23.49], [3.66, 11.26, 23.63], [2.19, 6.54, 23.7], [5.2, 9.89, 23.68], [0.85, 11.27, 23.79], [3.63, 8.06, 23.83], [2.31, 9.74, 23.55], [0.77, 8.43, 25.71], [2.18, 6.88, 25.61], [5.02, 9.66, 25.56], [0.44, 11.34, 25.71], [3.74, 8.27, 25.95], [4.88, 6.66, 26.57], [3.98, 11.34, 25.61], [2.33, 9.55, 26.61], [1.77, 9.4, 38.01], [1.16, 7.6, 37.86], [3.48, 8.76, 37.43], [5.39, 8.22, 37.19], [1.43, 9.23, 35.91], [0.25, 7.14, 35.62], [3.26, 8.65, 35.43], [0.12, 8.57, 34.22], [3.11, 10.07, 34.03], [1.91, 7.98, 33.63], [3.86, 8.96, 32.5], [5.81, 8.44, 32.19], [2.24, 9.66, 31.63], [1.48, 7.75, 31.38], [4.27, 9.17, 30.2], [0.7, 8.88, 29.89], [2.45, 9.76, 29.61], [0.87, 7.5, 28.52], [2.55, 8.33, 28.29], [5.04, 8.01, 28.12], [0.57, 11.79, 38.01], [5.93, 9.99, 37.86], [2.27, 11.15, 37.43], [4.19, 10.61, 37.19], [0.23, 11.62, 35.91], [5.02, 9.53, 35.62], [2.06, 11.04, 35.43], [4.89, 10.96, 34.22], [1.95, 0.52, 34.03], [0.71, 10.37, 33.63], [2.65, 11.36, 32.49], [4.61, 10.86, 32.17], [1.09, 0.12, 31.56], [0.27, 10.18, 31.36], [3.04, 11.57, 30.1], [5.49, 11.29, 29.76], [1.28, 0.19, 29.4], [5.58, 9.78, 28.52], [1.37, 10.57, 28.2], [3.8, 10.3, 28.05], [5.38, 2.23, 38.01], [4.77, 0.43, 37.86], [1.11, 1.59, 37.43], [3.02, 1.05, 37.19], [5.04, 2.07, 35.91], [3.81, 11.92, 35.62], [0.89, 1.48, 35.43], [3.73, 1.41, 34.22], [0.74, 2.9, 34.03], [5.52, 0.81, 33.63], [1.48, 1.78, 32.5], [3.46, 1.29, 32.15], [5.87, 2.47, 31.53], [5.08, 0.62, 31.26], [1.87, 1.99, 29.94], [4.33, 1.72, 29.69], [0.12, 2.59, 29.34], [4.28, 0.17, 28.48], [0.06, 1.12, 27.99], [2.55, 0.79, 27.87], [4.18, 4.62, 38.01], [3.57, 2.82, 37.86], [5.88, 3.98, 37.43], [1.82, 3.44, 37.19], [3.84, 4.46, 35.91], [2.65, 2.36, 35.62], [5.66, 3.87, 35.43], [2.53, 3.8, 34.22], [5.51, 5.29, 34.03], [4.32, 3.2, 33.63], [0.28, 4.14, 32.49], [2.26, 3.64, 32.16], [4.66, 4.84, 31.57], [3.88, 2.96, 31.23], [0.72, 4.35, 30.04], [3.14, 4.07, 29.73], [4.88, 4.95, 29.45], [3.33, 2.62, 28.24], [5.06, 3.59, 28.0], [1.59, 3.36, 27.78], [2.97, 7.01, 38.01], [2.36, 5.21, 37.86], [4.68, 6.37, 37.43], [0.62, 5.83, 37.19], [2.63, 6.84, 35.91], [1.45, 4.75, 35.62], [4.46, 6.26, 35.43], [1.33, 6.18, 34.22], [4.31, 7.68, 34.03], [3.11, 5.59, 33.63], [5.06, 6.54, 32.5], [1.05, 6.02, 32.18], [3.45, 7.24, 31.64], [2.69, 5.33, 31.3], [5.47, 6.72, 30.18], [1.93, 6.49, 29.84], [3.67, 7.36, 29.58], [2.0, 5.09, 28.45], [3.77, 5.98, 28.22], [0.25, 5.8, 28.02]], "largest_force_eV_per_A": 0.076}, "notes_on_the_results": {"warnings": ["The crystals have begun to react or mix, and the values include that. These atoms have lost at least half of their shortest bonds to their own crystal, and are bonded to the other: 1 O of Li₃TaO₄ (from Li to Cr)."]}, "run_times": ["structure search with the learned potential PET-MAD and D3 (260 atoms): 908 s on 16 vCPUs (AMD EPYC).", "r²SCAN+rVV10 potentials and edges of a bulk crystal in our DFT code (32 atoms): 25 s on 16 vCPUs (AMD EPYC).", "HSE06 band edges of a bulk crystal in our DFT code (32 atoms): 13 s on 60 vCPUs (AMD EPYC).", "r²SCAN+rVV10 relaxation of a slab in our DFT code, 8 runs (100 to 260 atoms): 100 to 3,516 s each on 16 vCPUs (AMD EPYC, Intel Xeon).", "r²SCAN+rVV10 single point of a slab in our DFT code, 3 runs (260 atoms): 336 to 562 s each on 60 vCPUs (AMD EPYC, Intel Xeon).", "r²SCAN+rVV10 single point of a slab in our DFT code, 4 runs (100 to 160 atoms): 128 to 300 s each on 16 vCPUs (Intel Xeon)."]}